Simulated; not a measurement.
{"title": "P dissolved in β-Ta, between its sites and at its vacancies", "series": ["Light impurities in β-Ta, at vacancies", "Light impurities in β-Ta, between the sites", "P in elemental metals, at vacancies", "P in elemental metals, between the sites"], "method": "Plane-wave PAW DFT in VASP 6.6.1, in a neutral periodic cell of the ideal crystal, of fixed size, with no spin–orbit coupling. The supercells have no spin, though PBEsol tested the guest's main structures for a moment. The learned potentials PET-OMat-S 1.0 and PET-MAD-S 1.6 proposed structures and shaped the optimiser's steps, and give none of the values. r²SCAN relaxed them with quicker settings: a coarse 2×2×2 k-mesh, a smearing of 0.2 eV, a cutoff of 400 eV, and softer PAW datasets, some with fewer semicore shells. Those also gave the guest's force constants, by central differences with the host held still. Its final energies are single points at 500 eV, with the recommended or harder datasets, on a 4×4×4 mesh in the coarse mesh's density (Harris's energy), extrapolated from a smearing of 0.1 eV to none. For those each structure was given any symmetry that it had within 0.1 Å, and stretched to those datasets' lattice, which was relaxed at 800 eV. r²SCAN+rVV10, PBEsol and RPBE gave single points at those structures on the coarse mesh, stretched to each one's own lattice (for r²SCAN+rVV10 only to first order, by the pressure), and take r²SCAN's correction for the mesh and its force constants. Each relaxed its own gases and elements.", "search": "Each potential relaxed the guest from starts all over the crystal and within 2.8 Å of each vacancy, and shook the lowest forms. r²SCAN screened the unlike low ones by single points, and relaxed the likeliest. A lower form can be missed, and the guest meets no other defect or guest. Twenty random cases were searched again, harder and from another seed but with the same potentials. They gave no lower interstitial, and one trap that was 0.04 eV lower. ", "definitions": "A solution energy is that of putting one guest atom in the crystal, in the lowest form found, and is positive where that costs energy. It's static unless it has the zero-point energies, of the guest and the gas alone. At a vacancy the guest may take the empty site or lie beside it, and the removed atom joins the host. A binding energy is that gained when an interstitial guest meets a vacancy that is already there. A solubility is the guests per host atom in equilibrium with 1 bar of each named gas, for an ideal gas and guests that don't meet. Above about −2 it only says how far the guest's activity must fall for the solution to be dilute, and any compound that the guest forms with the host would cap it. Values at a temperature count the guest's own harmonic vibrations and its equivalent places, but not the host's vibrations, expansion, melting or changes of phase, which can be worth a decade or two. A relaxation volume is the defect's swelling of the crystal at a fixed shape: the rise in the cell's pressure times its volume, over the bulk modulus for an even scaling of the perfect crystal. A free crystal's can differ much where the crystal is anisotropic or its atoms shift under pressure, and a small one even in sign. The strain energy is roughly what the even swelling would release, and hasn't been taken off.", "known_errors": "We found no sound measurement for this sort of guest and host, so these values are unchecked. In tests, a still finer mesh moved solution and binding energies by up to 0.07 eV (6%) in eight cases, harder datasets at 600 eV by up to 0.04 eV (1%) in six, and a self-consistent density moved five solution energies by up to 0.03 eV (1%). Seventeen metals' vacancies were within 3% of a second program's. The fine mesh's own correction can be 0.6 eV (20 to 60%), so the other methods, which borrow it, aren't wholly independent. The cell's size wasn't tested. Relaxation volumes come from the coarse mesh, and were up to 12% off for five interstitials, and probably about 20% for copper's vacancy, though one doubtful test gave 50%.", "host": {"name": "β-Ta", "structure": "σ type (the β phase)", "space_group": "P4_2/mnm (136)", "r²SCAN lattice constants, Å": [10.221, 10.221, 5.308], "r²SCAN bulk modulus, under a uniform stretch with no relaxation, GPa": 206, "supercell": "120 sites, about 14 Å or more from their images"}, "forms": {"as an interstitial": {"solution energy, eV": {"from P₂ gas": {"static": {"r²SCAN": -1.48, "r²SCAN+rVV10": -1.64, "PBEsol": -1.6, "RPBE": -1.04}, "with zero-point energies": {"r²SCAN": -1.43, "r²SCAN+rVV10": -1.59, "PBEsol": -1.55, "RPBE": -0.99}}, "from PH₃, leaving H₂": {"static": {"r²SCAN": -0.5, "r²SCAN+rVV10": -0.66, "PBEsol": -0.53, "RPBE": -0.24}, "with zero-point energies": {"r²SCAN": -0.67, "r²SCAN+rVV10": -0.83, "PBEsol": -0.68, "RPBE": -0.39}}}, "agreement": "r²SCAN, r²SCAN+rVV10, PBEsol and RPBE put the static solution energy from P₂ gas from -1.64 to -1.04 eV, a spread of 41% of r²SCAN's value.", "log₁₀ of the solubility in this form": {"under P₂": {"100 °C": {"r²SCAN": 13.9, "r²SCAN+rVV10": 16.1, "PBEsol": 15.6, "RPBE": 8.0}, "400 °C": {"r²SCAN": 5.3, "r²SCAN+rVV10": 6.5, "PBEsol": 6.2, "RPBE": 2.0}, "800 °C": {"r²SCAN": 1.3, "r²SCAN+rVV10": 2.1, "PBEsol": 1.9, "RPBE": -0.7}}, "under PH₃ and H₂": {"100 °C": {"r²SCAN": 7.6, "r²SCAN+rVV10": 9.8, "PBEsol": 7.9, "RPBE": 3.8}, "400 °C": {"r²SCAN": 4.2, "r²SCAN+rVV10": 5.4, "PBEsol": 4.3, "RPBE": 2.1}, "800 °C": {"r²SCAN": 2.8, "r²SCAN+rVV10": 3.5, "PBEsol": 2.8, "RPBE": 1.4}}}, "r²SCAN's lowest form": {"form": "The guest lies 1.65 Å from the nearest site, which is one of Ta.", "guest's nearest atoms' distances, Å": {"Ta": [2.25, 2.27, 2.52, 2.53, 2.53, 2.56, 2.56]}, "guest's Bader charge, e": -1.65, "guest's Bader volume, Å³": 16.5, "quanta of the guest's vibrations, meV": [40, 41, 71], "relaxation volume, Å³": 16.0, "strain energy of the fixed cell, eV": 0.07, "atoms around the guest (x y z from it, Å)": "Ta 1.48 -1.48 0.83; Ta -1.44 1.44 -1.00; Ta -1.15 1.15 1.92; Ta -1.56 -1.87 0.69; Ta 1.87 1.56 0.69; Ta -0.45 -1.53 -2.00; Ta 1.53 0.45 -2.00; Ta -3.66 0.25 0.53"}}, "at a vacancy": {"site": "Ta has 5 kinds of site, and its lowest vacancy found is on the Wyckoff site 8i with or without the guest.", "lone vacancy's formation energy, eV": {"r²SCAN": 3.2, "r²SCAN+rVV10": 3.3, "PBEsol": 3.07, "RPBE": 2.98}, "solution energy, with the making of the vacancy, eV": {"from P₂ gas": {"static": {"r²SCAN": -2.35, "r²SCAN+rVV10": -2.57, "PBEsol": -2.7, "RPBE": -1.8}, "with zero-point energies": {"r²SCAN": -2.34, "r²SCAN+rVV10": -2.56, "PBEsol": -2.69, "RPBE": -1.79}}, "from PH₃, leaving H₂": {"static": {"r²SCAN": -1.37, "r²SCAN+rVV10": -1.59, "PBEsol": -1.63, "RPBE": -1.0}, "with zero-point energies": {"r²SCAN": -1.58, "r²SCAN+rVV10": -1.8, "PBEsol": -1.83, "RPBE": -1.19}}}, "binding energy, eV": {"static": {"r²SCAN": 4.07, "r²SCAN+rVV10": 4.23, "PBEsol": 4.18, "RPBE": 3.74}, "with zero-point energies": {"r²SCAN": 4.11, "r²SCAN+rVV10": 4.27, "PBEsol": 4.22, "RPBE": 3.78}}, "agreement": "r²SCAN, r²SCAN+rVV10, PBEsol and RPBE put the static binding energy from 3.74 to 4.23 eV, a spread of 12% of r²SCAN's value.", "log₁₀ of the vacancies per host atom that would trap half of the guests": {"100 °C": {"r²SCAN": -56.4, "r²SCAN+rVV10": -58.5, "PBEsol": -57.8, "RPBE": -51.9}, "400 °C": {"r²SCAN": -31.8, "r²SCAN+rVV10": -33.0, "PBEsol": -32.6, "RPBE": -29.3}, "800 °C": {"r²SCAN": -20.5, "r²SCAN+rVV10": -21.2, "PBEsol": -20.9, "RPBE": -18.9}}, "log₁₀ of the solubility in this form, with vacancies in equilibrium": {"under P₂": {"100 °C": {"r²SCAN": 26.9, "r²SCAN+rVV10": 29.9, "PBEsol": 31.6, "RPBE": 19.5}, "400 °C": {"r²SCAN": 12.9, "r²SCAN+rVV10": 14.6, "PBEsol": 15.5, "RPBE": 8.8}, "800 °C": {"r²SCAN": 6.5, "r²SCAN+rVV10": 7.5, "PBEsol": 8.1, "RPBE": 3.9}}, "under PH₃ and H₂": {"100 °C": {"r²SCAN": 20.6, "r²SCAN+rVV10": 23.5, "PBEsol": 23.9, "RPBE": 15.3}, "400 °C": {"r²SCAN": 11.8, "r²SCAN+rVV10": 13.5, "PBEsol": 13.7, "RPBE": 8.9}, "800 °C": {"r²SCAN": 7.9, "r²SCAN+rVV10": 9.0, "PBEsol": 9.1, "RPBE": 6.1}}}, "in r²SCAN": {"form": "The guest is on a site of Ta, 0.03 Å from its centre.", "guest's nearest atoms' distances, Å": {"Ta": [2.72, 2.74, 2.75, 2.77, 2.81, 2.81, 2.95, 2.95, 2.98, 2.98, 3.17, 3.17]}, "guest's Bader charge, e": -1.45, "guest's Bader volume, Å³": 19.3, "quanta of the guest's vibrations, meV": [15, 20, 33], "relaxation volume, Å³": -8.6, "strain energy of the fixed cell, eV": 0.02, "atoms around the guest (x y z from it, Å)": "Ta 0.67 -2.64 0.00; Ta -0.64 2.66 0.00; Ta -1.94 -1.96 0.00; Ta 1.95 1.98 0.00; Ta 0.31 1.07 2.58; Ta 0.31 1.07 -2.58; Ta -2.57 0.57 1.32; Ta -2.57 0.57 -1.32; Ta 2.53 -0.84 1.32; Ta 2.53 -0.84 -1.32; Ta -0.40 -1.63 2.69; Ta -0.40 -1.63 -2.69"}}}, "run_times": ["a perfect crystal, relaxed in r²SCAN in VASP, 3 runs (1 to 30 atoms): 60 to 4,807 s each on 32 vCPUs (AMD EPYC).", "a perfect crystal, relaxed in PBEsol in VASP, 2 runs (1 to 30 atoms): 65 to 2,966 s each on 32 vCPUs (AMD EPYC, Intel Xeon).", "a perfect crystal, relaxed in RPBE in VASP, 2 runs (1 to 30 atoms): 53 to 4,966 s each on 32 vCPUs (AMD EPYC, Intel Xeon).", "a perfect crystal, relaxed in r²SCAN+rVV10 in VASP, 2 runs (1 to 30 atoms): 73 to 3,848 s each on 32 vCPUs (AMD EPYC).", "a reference gas, relaxed in r²SCAN in VASP, with its vibrations, 3 runs (2 to 4 atoms): 186 to 377 s each on 16 vCPUs (AMD EPYC).", "a reference gas, relaxed in PBEsol in VASP, with its vibrations, 3 runs (2 to 4 atoms): 65 to 195 s each on 16 vCPUs (AMD EPYC, Intel Xeon).", "a reference gas, relaxed in RPBE in VASP, with its vibrations, 3 runs (2 to 4 atoms): 90 to 153 s each on 16 vCPUs (AMD EPYC).", "a reference gas, relaxed in r²SCAN+rVV10 in VASP, with its vibrations, 3 runs (2 to 4 atoms): 446 to 859 s each on 16 vCPUs (AMD EPYC).", "single points in r²SCAN and r²SCAN+rVV10 in VASP, with Bader charges by critic2, and r²SCAN's levels on the fine mesh, 6 runs (119 to 121 atoms): 6,103 to 14,078 s each on 32 vCPUs (AMD EPYC, Intel Xeon).", "a PBEsol single point in VASP, on the coarse mesh, 6 runs (119 to 121 atoms): 1,162 to 1,892 s each on 16 vCPUs (AMD EPYC, Intel Xeon).", "a RPBE single point in VASP, on the coarse mesh, 6 runs (119 to 121 atoms): 1,341 to 2,595 s each on 16 vCPUs (AMD EPYC, Intel Xeon).", "a search for forms and paths with the learned potential PET-OMat-S 1.0, which only proposes structures (121 atoms): 783 s on 8 vCPUs (AMD EPYC).", "a search for forms and paths with the learned potential PET-MAD-S 1.6, which only proposes structures (121 atoms): 1,511 s on 8 vCPUs (AMD EPYC).", "the choice of the next runs, with any further paths from the learned potential PET-OMat-S 1.0, 11 runs: 2 to 499 s each on 4 vCPUs (AMD EPYC, Intel Xeon).", "a r²SCAN single point in VASP, to screen a proposed structure, 61 runs (119 to 121 atoms): 1,088 to 4,423 s each on 16 vCPUs (AMD EPYC, Intel Xeon).", "a r²SCAN relaxation in VASP, with the guest's force constants, 5 runs (120 to 121 atoms): 4,389 to 11,816 s each on 32 vCPUs (AMD EPYC, Intel Xeon).", "a r²SCAN search for a saddle in VASP, with the guest's force constants and a descent to its ends, 7 runs (121 atoms): 4,546 to 15,695 s each on 32 vCPUs (AMD EPYC, Intel Xeon).", "a r²SCAN search for a saddle in VASP, from an elastic band, with the guest's force constants and a descent to its ends, 3 runs (121 atoms): 11,649 to 26,906 s each on 32 vCPUs (AMD EPYC).", "PBEsol single points in VASP, with and without spin, 3 runs (120 to 121 atoms): 2,892 to 5,140 s each on 16 vCPUs (AMD EPYC).", "a search for single sites' forms with the learned potential PET-MAD-S 1.6, which only proposes structures (119 atoms): 1,420 s on 4 vCPUs (AMD EPYC).", "a search for single sites' forms with the learned potential PET-OMat-S 1.0, which only proposes structures (119 atoms): 773 s on 4 vCPUs (AMD EPYC).", "a r²SCAN relaxation in VASP, 4 runs (119 atoms): 1,493 to 4,038 s each on 32 vCPUs (AMD EPYC, Intel Xeon).", "a search for the guest's forms at a vacancy with the learned potential PET-OMat-S 1.0, which only proposes structures (120 atoms): 424 s on 8 vCPUs (AMD EPYC).", "a search for the guest's forms at a vacancy with the learned potential PET-MAD-S 1.6, which only proposes structures (120 atoms): 1,182 s on 8 vCPUs (AMD EPYC)."]}